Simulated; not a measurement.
{"formula": "Sr2Ca3P4", "space_group": "P2_1/c", "property": "orbital make-up of the electronic states", "method": {"name": "r²SCAN, with Löwdin's projections of the states", "program": "our DFT code", "known_error": "In our tests on 61 crystals, our DFT code and VASP agreed within 0.05 eV on a centre and 1 point on a share nine times in ten, but another choice of orbitals often changes a share by 10 to 60% of itself, and typically moves a centre by 0.1 eV, or by 0.3 for an early metal's d and 0.7 for a metal's p."}, "notes": ["Our DFT code projects the states on free atoms' orbitals, made orthogonal by Löwdin's method, and our own script averages over energy, so counts and shares are approximate.", "A shell's centre is the mean energy of the middle 80% of its filled states, over all its element's atoms, and its marks are the means around their 10% and 90% points. Its count includes its share of the bonds, so a formally empty shell has one too.", "Energies are from the valence-band top, and states are counted down to −17 eV. A shell may have gaps between its marks, so its centre is a mean and needn't be a level. Weight in a distant band can pull a mark far out, and the centre too.", "The shares of the highest filled and the lowest empty state are means over any states that are degenerate with them. Those within 0.3 eV can differ, since a flatter band nearby can outweigh that state.", "The rest of the states lies in shells that aren't named, such as most elements' outer s, or in no orbital, as between the atoms. Most metals' empty p shells aren't projected on, so their neighbours' counts and shares take in part of that weight.", "The empty d shells of Sr and Ca are projected on for the shares, and not for the counts.", "The d shells of Sr and Ca are wide enough to take in part of the neighbours' states, so their weight in the filled states can be too high.", "The remaining notes are on the crystal's structure and ground state.", "The gap in r²SCAN is typically 20 to 30% too narrow, by our tests."], "values": {"filled_shells": {"P 3p": {"electrons_per_atom": 4.7, "centre_eV": -1.71, "lower_mark_eV": -3.5, "upper_mark_eV": -0.4}}, "shares_within_0.3_eV_of_the_valence_band_top_percent": {"P 3p": 75, "Ca 3d": 11, "Sr 4d": 10, "the rest": 4}, "shares_within_0.3_eV_of_the_conduction_band_bottom_percent": {"Ca 3d": 34, "P 3p": 29, "Sr 4d": 17, "the rest": 21}, "shares_of_the_highest_filled_state_percent": {"P 3p": 79, "Ca 3d": 12, "Sr 4d": 5, "the rest": 4}, "shares_of_the_lowest_empty_state_percent": {"Ca 3d": 31, "P 3p": 29, "Sr 4d": 17, "the rest": 24}}, "structure": {"cell": {"a": 8.281, "b": 7.725, "c": 7.675, "beta": 113.98}, "sites": [["Sr", "4e", 0.3084, 0.1805, 0.4505], ["Ca", "2a", 0, 0, 0], ["Ca", "4e", 0.2844, 0.6518, 0.2859], ["P", "4e", 0.0054, 0.106, 0.6074], ["P", "4e", 0.3939, 0.5364, 0.6762]], "relaxed_in": "r²SCAN", "starting_structure": "a guess, made by putting other elements into another crystal's structure, and relaxing or resizing it with learned potentials"}, "ground_state": {"method": "r²SCAN", "program": "our DFT code", "energy_above_hull_meV_per_atom": 0, "magnetic_order": "none"}, "run_times": {"this_property": ["Our DFT code, r²SCAN single point with density of states, 2 runs (18 atoms, 4×4×4 k-mesh, 448-point k-mesh for the density of states): 44 s to 1.9 min each on 16 vCPUs.", "Of these, the runs added for the analysis of the shells (methods run: r²SCAN) used 30 vCPU-minutes.", "Of these, the runs added for the analysis of the band edges (methods run: r²SCAN) used 12 vCPU-minutes.", "A calculation may also rest on runs that weren't added for it."]}}